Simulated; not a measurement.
{"formula": "Ba5Sb9", "space_group": "Fdd2", "property": "orbital make-up of the electronic states", "method": {"name": "r²SCAN+rVV10, with Löwdin's projections of the states", "program": "our DFT code", "known_error": "In our tests on 61 crystals, our DFT code and VASP agreed within 0.05 eV on a centre and 1 point on a share nine times in ten, but another choice of orbitals often changes a share by 10 to 60% of itself, and typically moves a centre by 0.1 eV, or by 0.3 for an early metal's d and 0.7 for a metal's p."}, "notes": ["Our DFT code projects the states on free atoms' orbitals, made orthogonal by Löwdin's method, and our own script averages over energy, so counts and shares are approximate.", "A shell's centre is the mean energy of the middle 80% of its filled states, over all its element's atoms, and its marks are the means around their 10% and 90% points. Its count includes its share of the bonds, so a formally empty shell has one too.", "Energies are from the Fermi level, and states are counted down to −17 eV. A shell may have gaps between its marks, so its centre is a mean and needn't be a level. Weight in a distant band can pull a mark far out, and the centre too.", "Densities of states are of both spins, and are converged to about 5%, except beside narrow peaks and in dips. Those at the Fermi level are averaged over about 0.1 eV, so beside a steep edge they take in its tail.", "The rest of the states lies in shells that aren't named, such as most elements' outer s, or in no orbital, as between the atoms. Most metals' empty p shells aren't projected on, so their neighbours' counts and shares take in part of that weight.", "The empty d shell of Ba is projected on for the shares, and not for the counts.", "The d shell of Ba is wide enough to take in part of the neighbours' states, so its weight at the Fermi level can be too high.", "These states are calculated without spin–orbit coupling, which would split Ba 5p and Sb 5p."], "structure": {"cell": {"a": 17.727, "b": 20.934, "c": 11.362}, "sites": [["Ba", "8a", 0, 0, 0], ["Ba", "16b", 0.0151, 0.1066, 0.3686], ["Ba", "16b", 0.0244, 0.1941, 0.7832], ["Sb", "8a", 0, 0, 0.5963], ["Sb", "16b", 0.043, 0.3379, 0.6045], ["Sb", "16b", 0.1121, 0.2352, 0.4877], ["Sb", "16b", 0.1182, 0.0438, 0.7404], ["Sb", "16b", 0.1131, 0.1672, 0.0677]], "relaxed_in": "r²SCAN+rVV10", "starting_structure": "a guess, made by putting other elements into another crystal's structure, and relaxing or resizing it with learned potentials"}, "values": {"filled_shells": {"Ba 5p": {"electrons_per_atom": 6.0, "centre_eV": -13.97, "lower_mark_eV": -14.2, "upper_mark_eV": -13.6}, "Sb 5s": {"electrons_per_atom": 1.8, "centre_eV": -9.11, "lower_mark_eV": -11.2, "upper_mark_eV": -5.8}, "Sb 5p": {"electrons_per_atom": 3.9, "centre_eV": -2.38, "lower_mark_eV": -5.9, "upper_mark_eV": -0.8}}, "states_at_the_fermi_level_per_eV_per_atom": 0.3, "mean_states_per_eV_per_atom_in_ranges_from_the_fermi_level": {"−1.5 to 0 eV": 0.56, "−0.3 to 0 eV": 0.31, "0 to 0.3 eV": 0.19, "0 to 1.5 eV": 0.42}, "shares_at_the_fermi_level_percent": {"Sb 5p": 71, "Ba 5d": 23, "Sb 5s": 2, "the rest": 4}, "states_at_the_fermi_level_per_eV_per_atom_of_its_element": {"Ba 5d": 0.2, "Sb 5s": 0.007, "Sb 5p": 0.33}}, "ground_state": {"method": "r²SCAN+rVV10", "program": "our DFT code", "energy_above_hull_meV_per_atom": 76, "magnetic_order": "none"}, "notes_on_the_results": {"notes": ["Within 1.5 eV of the Fermi level the density of states, per eV and atom and averaged over about 0.1 eV, is highest (0.90) at −0.85 eV. Within 1.5 eV of the Fermi level it is lowest (0.094) at +0.40 eV."]}, "run_times": {"this_property": ["Our DFT code, r²SCAN+rVV10 single point with density of states, 2 runs (28 atoms, 4×4×4 k-mesh, 8×8×8 k-mesh for the density of states): 15 to 19 min each on 16 vCPUs (Intel Xeon).", "Of these, the runs added for the analysis of the shells (methods run: r²SCAN+rVV10) used 4.0 vCPU-hours.", "Of these, the runs added for the analysis of the Fermi level (methods run: r²SCAN+rVV10) used 5.1 vCPU-hours.", "A calculation may also rest on runs that weren't added for it."]}}